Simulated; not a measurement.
{"what": "One Ar atom of 15 eV hits Si(100)-(2×1), with one F on each dimer atom, along the normal, as an ion from a plasma would", "aimed_at": "point 1 of an evenly scattered sequence", "series": "Other records change one of the energy, the projectile, the angle, the aim and the surface.", "method": "Born–Oppenheimer dynamics on r²SCAN forces from plane-wave PAW DFT in VASP, at a cutoff of 400 eV, with the PAW files Si_GW, H_GW, F_GW_new and Ar_GW, the Γ point, Gaussian smearing of 0.08 eV and no dipole correction. Our script moved the atoms by velocity Verlet, with a varying time step. The slab was relaxed in r²SCAN, to forces of 0.02 eV/Å, and starts at rest, with no thermal or zero-point motion. The Ar arrives as a neutral atom with 15 eV far from the surface, and stands for an ion that has been neutralised on its way in. The atoms at the slab's back are on weak springs, with friction and a mass of at least 16 daltons, so that they take up the shock as a deep solid would. Atoms over 6.1 Å to the side of the first contact have a weaker friction, which takes up what would have spread sideways, unless the projectile has touched them or they're off their sites. Spin-polarised states are tried as atoms come loose. They're also tried every 70 steps while a bond is broken. If a trial's state is lower, and the atom or group that gains the moment is loose, that gets the difference back as motion, having been pulled back by too high a state. Otherwise the difference is lost. Whatever comes clear of the slab is taken out of the cell, and its energy is corrected for the rest of its way by calculating it and the slab apart. The run ends 60 fs after the last atom had 1 eV or was on its way out, or at a limit of time or steps. It goes on for up to 510 fs after the hardest collision while a halogen, or a projectile heavier than He, is driven in and most of the energy is potential, since it may then rebound. If a bond has changed, an atom other than H is over 2 Å from its place, or the slab has gained or lost an atom, it's then relaxed with its back held, which is a sudden quench.", "surface": "The slab was cut from the bulk crystal, with 7 atomic layers and an H-capped back. The lowest 2 layers and their H are held. For this impact it was repeated sideways, to 2 times the area and thickened by 2.7 Å of its crystal. The cell is Si₁₄₄F₁₆H₃₂, over 236 Å², and 13.2 Å thick. Here only 64 atoms count as its back, and the rest are free.", "known_errors": "This is one trajectory, and no yield or mean. The first collision changes smoothly with the aim and the energy, but what leaves and what damage stays can change wholly with a shift of a few tenths of an Å, as a real surface's vibrations would bring. The surface is undamaged, where one under a plasma is soon disordered. The electrons stay in their ground state, so an ion's neutralisation energy and any heating of the electrons are left out. Along the part of its path that lies no more than 1 Å outside the slab, Lindhard and Scharff's formula puts the projectile's loss to them at 1.7 eV (11% of its energy), which is only a rough guide for so slow an atom. The usual cells' sizes and frictions were tested with the learned potential NEP89 and a ZBL repulsion, on 780 impacts of Ar at 25 to 75 eV on 13 surfaces, against cells of about 800 to 1,500 atoms, which for the amorphous ones were wider but no deeper. The projectile's fate was the same in 97%, and the energy that it kept differed by a mean 0.4% of the impact's. Where either cell lost an atom off its top, both lost as many in about 70%. The counts of broken bonds differed by 28% of their mean. This sort of impact hasn't been checked against measurements.", "depths": "Depths count down from the host's top, which is the highest atom of its own elements in the slab at rest, outside any loose molecule, and are negative above that. Bonds are judged by distance.", "first_atoms_near_the_line_of_flight_in_r²SCAN": [{"atom": "Si", "depth_Å": 2.46, "off_the_line_by_Å": 1.31, "bonded_to": "4 Si", "its_shortest_bond_Å": 2.37}, {"atom": "Si", "depth_Å": 3.85, "off_the_line_by_Å": 0.63, "bonded_to": "4 Si", "its_shortest_bond_Å": 2.37}, {"atom": "Si", "depth_Å": 5.28, "off_the_line_by_Å": 1.89, "bonded_to": "4 Si", "its_shortest_bond_Å": 2.34}, {"atom": "Si", "depth_Å": 8.01, "off_the_line_by_Å": 1.31, "bonded_to": "4 Si", "its_shortest_bond_Å": 2.34}], "outcome_in_r²SCAN": "The Ar is reflected, and keeps 3.07 eV (20.5% of its energy). Nothing else leaves within 341 fs. No bond is left broken or new.", "the_trajectory_in_r²SCAN": {"fs": 341, "steps": 132, "the_projectile's_greatest_depth_Å": 1.84, "its_closest_approaches_Å": {"F": 2.12, "Si": 1.97}, "what_came_clear": [{"what": "Ar", "through": "the top", "clear_after_fs": 281, "kinetic_energy_far_away_eV": 3.07, "degrees_from_the_normal": 21, "turned_by_degrees": 159, "cost_of_the_rest_of_its_way_when_taken_out_eV": 0.02}], "greatest_kinetic_energy_of_one_of_the_slab's_atoms_eV": {"Si": {"in_the_trajectory": 1.7, "from_a_head-on_collision_of_two_free_atoms": 14.54}, "F": {"in_the_trajectory": 1.01, "from_a_head-on_collision_of_two_free_atoms": 13.11}}, "where_the_energy_is_at_the_end_eV": {"the_motion_of_all_that_left": 3.07, "the_motion_of_all_that_stayed": 4.19, "potential_energy": 5.15, "taken_up_by_friction": 2.86, "lost_by_the_total's_error": -0.27}, "some_steps": {"columns": ["fs", "the projectile's depth, Å", "its kinetic energy, eV", "its nearest atom, Å", "the slab's kinetic energy, eV", "the potential energy, eV"], "rows": [[1.3, -4.01, 15.02, "F 3.25", 0.0, -0.02], [8.9, -3.36, 14.95, "F 2.78", 0.0, 0.07], [16.6, -2.71, 14.57, "F 2.41", 0.01, 0.46], [24.4, -2.06, 13.81, "F 2.23", 0.14, 1.12], [32.5, -1.41, 13.47, "F 2.31", 0.56, 1.07], [40.5, -0.77, 13.29, "F 2.57", 0.87, 0.95], [48.8, -0.12, 12.06, "Si 2.66", 0.81, 2.25], [57.7, 0.52, 9.11, "Si 2.28", 0.96, 5.06], [68.5, 1.14, 5.29, "Si 1.97", 1.86, 7.98], [82.6, 1.65, 3.36, "Si 2.27", 2.66, 9.12], [157.6, 0.63, 2.63, "Si 2.81", 4.66, 7.7], [211.6, -1.32, 3.08, "F 2.54", 6.32, 5.08], [265.6, -3.28, 3.1, "F 3.38", 4.06, 6.53], [307.6, null, null, null, 5.26, 4.66]]}}, "the_hardest_collision": {"about": "The step with the greatest force on the projectile, before anything had left. Its potential energy counts from the slab at rest and the projectile far away, and is a single point in each method on r²SCAN's structures. ", "fs": 68.5, "depth_Å": 1.14, "nearest_atom": "Si", "distance_Å": 1.97, "r²SCAN_force_eV_per_Å": 10.4, "the_projectile's_kinetic_energy_eV": 5.29, "potential_energy_eV": {"r²SCAN": 7.98, "r²SCAN+rVV10": 7.77, "PBEsol": 7.17, "RPBE": 8.52}, "the_methods'_spread": "1.35 eV, which is 9% of the impact's energy"}, "starting_structure": {"about": "36 atoms at and beneath the first contact, relaxed in r²SCAN. All places are in Cartesian Å, with x and y from the aim, and z from the host's top. The line of flight crosses x = y = 0 at z = 3.50.", "cell": [[10.872, 10.872, 0.0], [-10.872, 10.872, 0.0], [0.0, 0.0, 27.2]], "r²SCAN_gap_on_these_k-points_eV": 1.16, "atoms": ["F -2.00 1.12 1.52", "F 0.72 3.84 1.52", "F -4.72 -1.60 1.52", "F 3.43 -4.32 1.52", "F 0.96 -1.85 1.51", "F 3.68 0.87 1.51", "F -1.75 -4.56 1.51", "Si 1.35 -2.23 0.00", "Si -2.38 1.50 0.00", "Si 4.07 0.49 0.00", "Si 0.34 4.22 0.00", "Si 3.06 -3.94 0.00", "Si -1.37 -4.94 0.00", "Si -4.09 3.21 0.00", "Si -5.09 -1.22 0.00", "Si -0.57 2.41 -1.19", "Si -3.29 -0.31 -1.19", "Si 4.87 -3.03 -1.19", "Si 2.26 -0.42 -1.20", "Si -0.45 -3.14 -1.20", "Si 4.98 2.30 -1.20", "Si 2.15 5.13 -1.20", "Si 0.85 1.00 -2.46", "Si -1.87 -1.72 -2.46", "Si 3.56 3.71 -2.46", "Si 3.57 -1.73 -2.67", "Si -1.87 3.71 -2.67", "Si 0.85 -4.44 -2.67", "Si -4.59 0.99 -2.67", "Si -0.51 -0.37 -3.85", "Si 2.21 2.35 -3.85", "Si -3.23 -3.08 -3.85", "Si 2.21 -3.08 -4.00", "Si -3.23 2.35 -4.00", "Si 0.83 -1.70 -5.28", "Si -1.84 0.97 -5.28"]}, "run_times": ["r²SCAN relaxation in VASP (192 atoms): 1,748 s on 32 vCPUs (AMD EPYC).", "single points of a free atom or molecule in VASP, in several spin states (r²SCAN) (1 atoms): 32 s on 16 vCPUs (AMD EPYC).", "a leg of a r²SCAN trajectory in VASP, 2 runs (193 atoms): 6,062 to 7,360 s each on 32 vCPUs (AMD EPYC, Intel Xeon).", "single points in VASP (r²SCAN, r²SCAN+rVV10, PBEsol, RPBE), 2 runs (192 to 193 atoms): 417 to 603 s each on 32 vCPUs (Intel Xeon).", "single points of a free atom or molecule in VASP, in several spin states (r²SCAN, r²SCAN+rVV10, PBEsol, RPBE) (1 atoms): 54 s on 16 vCPUs (AMD EPYC).", "r²SCAN single point in VASP, with Bader's charges by critic2 (192 atoms): 302 s on 32 vCPUs (Intel Xeon)."]}